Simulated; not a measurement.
{"film": "amorphous Ga–Zn oxide (Ga:Zn = 1:2)", "defect": "an oxygen vacancy", "series": "Oxygen vacancies in amorphous Ga–Zn oxide (Ga:Zn = 1:2), from site to site", "method": "Plane-wave PAW DFT in our DFT code, at the one k-point (¼, ¼, ¼) and at the film's own fixed lattice. r²SCAN found the structures, with the middle of a smooth cutoff at 330 eV in the searches and then at 540 eV. HSE06, DD-PBE0 and HISS are single points at those structures, at 510 eV. DD-PBE0 has 1/ε∞ = 0.302 of exact exchange, by the film's calculated ε∞, and HISS is a double range-separated hybrid. An even number of electrons was relaxed without spin, and then tested for a lower magnetic state in r²SCAN, but in the hybrids only at saddles with a narrow gap. \"HSE06, relaxed\" is no single point, but has each structure converged again in HSE06. At each charge DFT relaxed starting structures about the site, and for a full shell that stayed there a learned potential proposed more. The lowest form at the site was taken, which needn't be the lowest in the cell. Where hops were searched, it then settled, step by step, into any lower minimum that it reaches with its electrons kept, either over less than 0.2 eV or, if that minimum is no hop away, by a way no higher than its lowest hop. Values are for the settled form unless they say otherwise. A vacancy lies at that O site of the perfect film which is left over when all O are matched to those by the least movement, so it can move while trapped electrons stay on some of the same metals. An ionised one often settles at another site, and its main level then includes that move. Annealing, which wasn't done, would let an ionised one find lower sites and the glass close up further about it, and so raise its levels. A hop moves an O or H by over 1.5 Å to another site, or changes what an H is bonded to. It keeps any trapped electrons at every minimum and saddle on its way, and in r²SCAN has a barrier back of at least 0.15 eV. Its barrier is r²SCAN's highest saddle over the start, with no zero-point energy or correction for images. Where it has several, those within 0.1 eV of that one were tested too, and some lower ones, as where its prefactor is large. Its rate adds the waiting time over any of them that lengthens the wait by a quarter or more in some method. An untested one may still be the slowest. A rate is along that one way, and counts no time in any minimum but the start. A hop's end may fall further. A single hop may be undone, so these aren't the activation energies of diffusion. Climbing-image nudged elastic bands (NEBs) ran towards the likeliest neighbouring minima. A saddle was sought at each hump, and any that converged was relaxed down both sides, until saddles, or NEBs with no hump, joined the two ends, or a few rounds had run. The lowest hops found are given, with each sort of end in turn. Rates are from harmonic transition-state theory with quantum modes and no thermal expansion, times Skodje and Truhlar's tunnelling factor for a parabolic barrier. A prefactor is one saddle's rate divided by exp(−barrier/kT), so it includes the zero-point energy, which the barrier leaves out. Every method's rate has r²SCAN's prefactor, in which any other mode within 15 cm⁻¹ of zero counts as 15. The modes are the whole cell's, at the lower cutoff. Structures and charges are r²SCAN's. In, Ga and Zn count as bonded to O within 2.65, 2.35 and 2.5 Å, and to H within 2.45, 2.2 and 2.25. A bond to O is broken or made if it passes that by 0.15 Å on both sides. Coordinates are in Å from the O, the vacant site, the H or the middle of two H.", "film's_making": "The film is modelled by 7 cubic, periodic and stoichiometric cells of 156 atoms, with no surface and no hydrogen of their own. A learned potential cooled each from a melt, at 30 K/ps from 1,900 to 700 K, at no pressure. Most compositions were cooled more slowly, but those like this one then tend to crystallise. 1 more of this film's cells was dropped for beginning to crystallise. r²SCAN relaxed the cells to zero pressure, though a cube keeps a shear stress of about 1 GPa, and aged them: it put a vacancy (neutral, and +2) or a proton at each O, or a hydride beside each metal atom, relaxed, undid that and relaxed again, and kept any form that was over 0.04 eV lower with no O–O or metal–metal bond. A wider search can still find lower ones. A sputtered or ALD film isn't made so, and its structure may differ.", "known_errors": "At 34 sites r²SCAN's search was repeated with twice the effort and another seed. Of their 50 lowest barriers, 37 stayed within 0.05 eV. The rest moved by a median of 24%, and three several-fold, mostly as the defect began in another form. At the full cutoff and with opposite finite differences, 12 hops' r²SCAN prefactors moved by 0.08 of a decade (root mean square; 20%), but the harmonic approximation itself wasn't tested. Converged again in cells eight times as large, in r²SCAN at the lower cutoff, 61 barriers moved by 0.10 eV (root mean square; 12% of their mean), and most where the defect rearranges the film widely. Nine more had saddles whose filled level lay over r²SCAN's conduction edge or within 0.3 eV of it, and at least four of those ionised. Even with their electrons kept at the defect, the nine fell by 25% on average (17% in HSE06 at those structures), and two by over 75%. At the same structures, 31 r²SCAN barriers differed in VASP by 0.05 eV (root mean square; 6%). Against the RPA at the same structures, 36 barriers of defects with H were on average 12% lower in r²SCAN, and 7 to 8% in HSE06 and DD-PBE0, while HISS's scattered by 12%. For 24 of bare vacancies, the root mean square difference was 5% in HSE06 and DD-PBE0, 10% in r²SCAN and 14% in HISS. ", "lab_check": "We found no measured barrier or rate that is known to be this defect's, so these values are unchecked. Models of films' anneals and transistors' drift that were built on like calculations have missed their tests against measurements.", "cell": {"atoms": "Ga24 Zn48 O84", "side_Å": 12.56, "film's_density_g/cm³": 5.14}, "site": "cell 4, site 75 (Ga3), an O that was chosen at random, apart from its cell's others", "charges": [{"charge": "+2", "start": {"vacant_O_site_in_the_perfect_film,_which_isn't_the_chosen_one": {"its_metals_(and_how_many_O_each_has)": "Ga at 1.90 Å (4 O), Ga at 2.00 Å (5 O), Zn at 2.03 Å (4 O), Zn at 2.09 Å (4 O)", "Bader_charge_e": -1.33, "electron's_potential_energy_over_the_mean_at_O_eV": -0.06}}, "search": "18 relaxations at neighbouring places, 44 NEBs and 46 saddles", "hops": [{"hop": "the vacancy moves", "saddles_on_the_way": 1, "at_the_highest": "a rearrangement on the way", "film's_change": {"furthest_move": "O by 1.90 Å", "move_over_0.5_Å": "2 O and 2 Zn", "bonds_broken": "2 Zn–O", "bonds_made": "1 Ga–O and 2 Zn–O"}, "saddle": {"its_unstable_mode_moves_most": "O", "moving_O's_metals": "Ga at 1.79 Å (4 O), Zn at 1.90 Å (4 O), Zn at 1.95 Å (4 O)", "atoms_within_3.5_Å_of_the_moving_O_xyz": "O 0.00 0.00 0.00; Ga 1.44 1.01 -0.37; Zn -1.21 -1.43 0.36; Zn -0.59 1.05 1.54; O 0.87 2.34 0.86; O -2.41 -0.02 1.25; Zn -2.07 0.63 -1.69; O -2.23 -1.34 -1.28; O 2.84 -0.11 -0.66; O 1.08 1.96 -1.92; O -0.39 -2.70 1.53; O -1.83 2.41 -0.90; Zn -0.06 3.21 -0.72", "imaginary_wavenumber_cm⁻¹": 66}, "end": {"metals_about_the_emptied_site": "GaZn3"}, "end_over_the_start_eV": {"r²SCAN": 0.04, "HSE06": 0.12, "DD-PBE0": 0.12, "HISS": 0.15, "HSE06, relaxed": 0.11}, "barrier_eV": {"r²SCAN": 0.27, "HSE06": 0.32, "DD-PBE0": 0.3, "HISS": 0.31, "HSE06, relaxed": 0.32}, "barrier's_range_across_methods": {"eV": 0.05, "percent_of_their_mean": 15}, "repeats": [{"method": "Exact exchange with RPA correlation in our DFT code, on r²SCAN's orbitals, with a screening cutoff of 200 eV and at the same k-point and structures. The program warns of so coarse a mesh, but in one InGaZnO₄ cell a 2×2×2 one moved a level and two barriers by under 0.01 eV (about 1% of a barrier).", "barrier_eV": 0.28}], "zero-point_change_eV": -0.02, "rates": {"100 °C": {"prefactor_THz": 42.0, "log10_of_the_rate_per_second": {"r²SCAN": 9.9, "HSE06": 9.3, "DD-PBE0": 9.5, "HISS": 9.4, "HSE06, relaxed": 9.3}, "range_in_decades": 0.6}, "250 °C": {"prefactor_THz": 41.0, "log10_of_the_rate_per_second": {"r²SCAN": 11.0, "HSE06": 10.6, "DD-PBE0": 10.7, "HISS": 10.6, "HSE06, relaxed": 10.5}, "range_in_decades": 0.4}, "400 °C": {"prefactor_THz": 41.0, "log10_of_the_rate_per_second": {"r²SCAN": 11.6, "HSE06": 11.2, "DD-PBE0": 11.3, "HISS": 11.3, "HSE06, relaxed": 11.2}, "range_in_decades": 0.3}}}, {"hop": "the vacancy moves", "saddles_on_the_way": 3, "at_the_highest": "a rearrangement on the way", "film's_change": {"furthest_move": "O by 2.19 Å", "move_over_0.5_Å": "9 O, 4 Zn and 1 Ga", "bonds_broken": "5 Zn–O", "bonds_made": "1 Ga–O and 6 Zn–O"}, "saddle": {"its_unstable_mode_moves_most": "O", "moving_O's_metals": "Ga at 1.84 Å (4 O), Zn at 1.99 Å (4 O), Zn at 2.24 Å (4 O), Zn at 2.37 Å (5 O)", "atoms_within_3.5_Å_of_the_moving_O_xyz": "O 0.00 0.00 0.00; Ga 1.03 0.69 1.36; Zn 0.15 0.77 -1.83; Zn -1.24 -1.48 -1.13; Zn -1.28 -0.89 1.80; Zn -2.52 0.82 -0.49; O -2.47 -1.08 0.29; O 2.64 0.36 0.62; O -1.69 0.15 -2.17; O 0.37 -0.14 2.84; Ga 2.70 -0.57 -1.04; O 1.79 0.01 -2.55; O 0.61 2.42 2.01; O 0.31 2.71 -1.81; O -2.06 2.61 0.29; Zn -0.27 3.32 0.50", "imaginary_wavenumber_cm⁻¹": 45}, "end": {"metals_about_the_emptied_site": "Zn3"}, "end_over_the_start_eV": {"r²SCAN": 0.37, "HSE06": 0.48, "DD-PBE0": 0.5, "HISS": 0.59, "HSE06, relaxed": 0.48}, "barrier_eV": {"r²SCAN": 0.57, "HSE06": 0.62, "DD-PBE0": 0.63, "HISS": 0.64, "HSE06, relaxed": 0.63}, "barrier's_range_across_methods": {"eV": 0.07, "percent_of_their_mean": 11}, "zero-point_change_eV": -0.04, "other_saddles_that_slow_it": [{"over_r²SCAN's_highest_eV": {"r²SCAN": -0.08, "HSE06": -0.08, "DD-PBE0": -0.1, "HISS": -0.14}, "imaginary_wavenumber_cm⁻¹": 15, "zero-point_change_eV": 0.01, "prefactor_THz": {"100 °C": 4.4, "250 °C": 5.1, "400 °C": 5.5}}], "rates": {"100 °C": {"prefactor_THz": 74.0, "log10_of_the_rate_per_second": {"r²SCAN": 5.8, "HSE06": 5.1, "DD-PBE0": 5.1, "HISS": 5.2, "HSE06, relaxed": 5.0}, "range_in_decades": 0.8}, "250 °C": {"prefactor_THz": 68.0, "log10_of_the_rate_per_second": {"r²SCAN": 7.8, "HSE06": 7.3, "DD-PBE0": 7.4, "HISS": 7.5, "HSE06, relaxed": 7.3}, "range_in_decades": 0.5}, "400 °C": {"prefactor_THz": 66.0, "log10_of_the_rate_per_second": {"r²SCAN": 8.9, "HSE06": 8.5, "DD-PBE0": 8.6, "HISS": 8.7, "HSE06, relaxed": 8.5}, "range_in_decades": 0.4}}, "notes": ["Its rates count the other saddle given too, while the barrier and the prefactor beside them are those of r²SCAN's highest alone. A height over it is from single points at both saddles, as the search left them, with spin tested only at a narrow gap. Relaxed HSE06 takes HSE06's."]}, {"hop": "the vacancy moves", "saddles_on_the_way": 2, "film's_change": {"furthest_move": "O by 1.79 Å", "move_over_0.5_Å": "2 O, 4 Zn and 1 Ga", "bonds_broken": "2 Zn–O", "bonds_made": "1 Ga–O and 4 Zn–O"}, "saddle": {"its_unstable_mode_moves_most": "O", "moving_O's_metals": "Zn at 1.85 Å (4 O), Zn at 1.88 Å (3 O), Zn at 1.95 Å (4 O)", "atoms_within_3.5_Å_of_the_moving_O_xyz": "O 0.00 0.00 0.00; Zn -0.06 -0.52 1.77; Zn 0.01 -1.01 -1.58; Zn -1.19 1.39 -0.67; O -0.45 0.69 -2.41; Ga 2.28 1.43 1.02; O 1.63 0.34 2.39; O -1.46 0.69 2.45; Zn 1.36 1.37 -2.25; O 1.93 2.38 -0.56; Zn -2.93 -0.15 1.32; O -0.87 3.17 0.22; O -3.00 1.43 0.29; O 0.38 -2.79 -1.87; O 0.47 -2.07 2.73", "imaginary_wavenumber_cm⁻¹": 83}, "end": {"metals_about_the_emptied_site": "Zn4"}, "end_over_the_start_eV": {"r²SCAN": 0.44, "HSE06": 0.54, "DD-PBE0": 0.56, "HISS": 0.63, "HSE06, relaxed": 0.54}, "barrier_eV": {"r²SCAN": 0.74, "HSE06": 0.84, "DD-PBE0": 0.87, "HISS": 0.93, "HSE06, relaxed": 0.84}, "barrier's_range_across_methods": {"eV": 0.19, "percent_of_their_mean": 22}, "zero-point_change_eV": -0.03, "rates": {"100 °C": {"prefactor_THz": 7.2, "log10_of_the_rate_per_second": {"r²SCAN": 2.8, "HSE06": 1.5, "DD-PBE0": 1.1, "HISS": 0.3, "HSE06, relaxed": 1.5}, "range_in_decades": 2.6}, "250 °C": {"prefactor_THz": 6.5, "log10_of_the_rate_per_second": {"r²SCAN": 5.7, "HSE06": 4.7, "DD-PBE0": 4.4, "HISS": 3.8, "HSE06, relaxed": 4.7}, "range_in_decades": 1.8}, "400 °C": {"prefactor_THz": 6.2, "log10_of_the_rate_per_second": {"r²SCAN": 7.2, "HSE06": 6.5, "DD-PBE0": 6.3, "HISS": 5.8, "HSE06, relaxed": 6.5}, "range_in_decades": 1.4}}}]}, {"charge": "0", "start": {"vacant_O_site_in_the_perfect_film": {"its_metals_(and_how_many_O_each_has)": "Ga at 1.84 Å (4 O), Ga at 1.90 Å (4 O), Ga at 2.03 Å (5 O)", "Bader_charge_e": -1.32, "electron's_potential_energy_over_the_mean_at_O_eV": -0.45}, "trapped_electrons": {"of_the_highest_filled_level": "Ga with 3 O has 17% (and gains 0.58 e), Ga with 3 O has 16% (and gains 0.62 e)", "closest_of_those_metals": "Ga–Ga at 2.48 Å, against 3.29 in the perfect film"}}, "search": "11 relaxations at neighbouring places, 18 NEBs and 13 saddles", "ionising": "It can give electrons to the conduction band. In r²SCAN the lowest such way found has its top 1.78 eV over the start. That is only an upper bound, and has no rate, since the band lies well over its true edge at this k-point.", "hops": [{"hop": "the vacancy moves", "saddles_on_the_way": 1, "film's_change": {"furthest_move": "O by 1.58 Å", "move_over_0.5_Å": "5 O, 1 Ga and 2 Zn", "bonds_broken": "1 Ga–O and 3 Zn–O", "bonds_made": "1 Ga–O and 3 Zn–O"}, "saddle": {"its_unstable_mode_moves_most": "O", "moving_O's_metals": "Ga at 1.85 Å (4 O), Ga at 2.03 Å (3 O), Ga at 2.07 Å (4 O)", "atoms_within_3.5_Å_of_the_moving_O_xyz": "O 0.00 0.00 0.00; Ga -1.07 -1.30 -0.77; Ga 1.64 -0.38 1.13; Ga 1.38 0.82 -1.31; Ga -2.27 0.33 1.22; O 0.03 1.91 -2.12; O -2.69 -1.04 0.07; O 1.03 -1.89 2.01; O -1.48 -0.70 -2.48; Zn -1.58 2.50 -1.00; O -2.34 2.01 0.68; O 2.02 1.09 2.30; O 2.33 2.27 -0.52; O -0.99 -3.07 -1.22", "imaginary_wavenumber_cm⁻¹": 161}, "end": {"trapped_electrons": {"of_the_highest_filled_level": "Ga with 3 O has 26% (and gains 0.83 e), Zn with 3 O has 11% (and gains 0.16 e)", "closest_of_those_metals": "Ga–Zn at 2.88 Å, against 4.01 in the perfect film"}, "metals_about_the_emptied_site": "Ga3"}, "end_over_the_start_eV": {"r²SCAN": 1.09, "HSE06": 1.2, "DD-PBE0": 1.3, "HISS": 1.48, "HSE06, relaxed": 1.16}, "barrier_eV": {"r²SCAN": 1.35, "HSE06": 1.49, "DD-PBE0": 1.6, "HISS": 1.81, "HSE06, relaxed": 1.49}, "barrier's_range_across_methods": {"eV": 0.46, "percent_of_their_mean": 29}, "repeats": [{"method": "Exact exchange with RPA correlation in our DFT code, on r²SCAN's orbitals, with a screening cutoff of 200 eV and at the same k-point and structures. The program warns of so coarse a mesh, but in one InGaZnO₄ cell a 2×2×2 one moved a level and two barriers by under 0.01 eV (about 1% of a barrier).", "barrier_eV": 1.61}], "zero-point_change_eV": -0.07, "rates": {"100 °C": {"prefactor_THz": 270.0, "log10_of_the_rate_per_second": {"r²SCAN": -3.9, "HSE06": -5.7, "DD-PBE0": -7.2, "HISS": -10.0, "HSE06, relaxed": -5.7}, "range_in_decades": 6.2}, "250 °C": {"prefactor_THz": 210.0, "log10_of_the_rate_per_second": {"r²SCAN": 1.3, "HSE06": 0.0, "DD-PBE0": -1.1, "HISS": -3.1, "HSE06, relaxed": 0.0}, "range_in_decades": 4.4}, "400 °C": {"prefactor_THz": 190.0, "log10_of_the_rate_per_second": {"r²SCAN": 4.1, "HSE06": 3.1, "DD-PBE0": 2.3, "HISS": 0.7, "HSE06, relaxed": 3.1}, "range_in_decades": 3.4}}}]}], "note_on_the_runs": "A run of rough relaxations has up to four, with the time of all and the steps of the longest.", "run_times": ["rough r²SCAN relaxations of a search, in our DFT code, 9 runs (155 atoms): 242 to 5,975 s each on 4 vCPUs (AMD EPYC, Intel Xeon).", "rough r²SCAN bands, with their saddles and descents, in our DFT code, 61 runs (155 atoms): 145 to 6,248 s each on 4 vCPUs (AMD EPYC, Intel Xeon).", "rough r²SCAN bands, with their saddles and descents, in our DFT code (155 atoms): 35 s on one H100.", "r²SCAN saddle search and single point, in our DFT code, 5 runs (155 atoms): 153 to 484 s each on 8 vCPUs (AMD EPYC, Intel Xeon).", "single points in HSE06, DD-PBE0, HISS, with the search for lower states, in our DFT code, 8 runs (155 atoms): 45 to 123 s each on one H100.", "HSE06 saddle search and single point, in our DFT code, 4 runs (155 atoms): 24 to 31 s each on one H100.", "r²SCAN relaxation and single point, in our DFT code, 4 runs (155 atoms): 134 to 222 s each on 8 vCPUs (AMD EPYC, Intel Xeon).", "HSE06 relaxation and single point, in our DFT code, 4 runs (155 atoms): 21 to 29 s each on one H100.", "the whole cell's rough r²SCAN force constants, by finite differences, in our DFT code, 7 runs (155 atoms): 146 to 198 s each on one H100.", "single point with r²SCAN, then the RPA, in our DFT code, 4 runs (155 atoms): 75 to 87 s each on one H100.", "single points in r²SCAN, HSE06, DD-PBE0, HISS, with the search for lower states, in our DFT code, 2 runs (155 atoms): 37 to 54 s each on one H100."]}